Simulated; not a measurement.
{"formula": "RaSi2P2", "space_group": "P4_2mc", "property": "electric field gradients and quadrupole couplings", "method": {"name": "r²SCAN", "program": "dft", "known_error": "In our tests on 74 crystals, 83 quadrupole couplings of various elements lay typically 10% from the measured ones, and within 25% four times in five, though small ones can be far off."}, "notes": ["The gradients are for atoms at rest. Vzz is the tensor's principal value of largest size. A site's number counts its element's sites in the structure's order.", "We haven't compared a gradient at Ra1 and Ra2 with measurement, so the known error doesn't cover it.", "The values leave out spin–orbit coupling.", "The remaining notes are on the crystal's structure and ground state.", "Nearly all the compounds of Ra from which the hull is built are copies of like elements' compounds, so a missing competing phase is likelier than usual.", "The gap in r²SCAN is typically 20 to 30% too narrow, by our tests."], "caution": "Some of these results are doubtful; see the notes after them.", "values": {"sites": {"Ra1": {"Vzz_1e21_V_per_m2": 8.19, "asymmetry": 0.41}, "Ra2": {"Vzz_1e21_V_per_m2": 16.0, "asymmetry": 0.27}, "Si1": {"Vzz_1e21_V_per_m2": -1.52, "asymmetry": 0.17}, "Si2": {"Vzz_1e21_V_per_m2": -1.38, "asymmetry": 0.67}, "P": {"Vzz_1e21_V_per_m2": -6.92, "asymmetry": 0.91, "Vzz_axis": "at 88° to its shortest bond (to Si)"}}}, "structure": {"cell": {"a": 7.604, "c": 8.455}, "sites": [["Ra", "2a", 0, 0, 0], ["Ra", "2c", 0, 0.5, 0.0308], ["Si", "4e", 0.1686, 0.5, 0.6137], ["Si", "4e", 0.336, 0.5, 0.3716], ["P", "8f", 0.2415, 0.2611, 0.7574]], "relaxed_in": "r²SCAN", "starting_structure": "a guess, made by putting other elements into another crystal's structure, with its cell estimated from like compounds, by learned potentials and a fit to DFT's volumes"}, "ground_state": {"method": "r²SCAN", "program": "dft", "energy_above_hull_meV_per_atom": 3, "magnetic_order": "none"}, "notes_on_the_results": {"notes": ["By Löwdin's projections, P's p orbital along the axis of Vzz holds 1.50 electrons, and the two across it 1.18 each on average. These counts move charge from anions to cations, so they compare only between sites with like neighbours, and to about 0.03 electron. In our tests such counts followed large changes of a gradient, but not always those of about 10%.", "Where the asymmetry is near 1, Vzz's sign and axis say little."]}, "run_times": {"this_property": ["r²SCAN single point with electric field gradients (20 atoms, 5×5×5 k-mesh): 49 s on 4 vCPUs (Intel Xeon).", "r²SCAN single point (20 atoms, 5×5×5 k-mesh): 77 s on 4 vCPUs (Intel Xeon).", "Together these used 8.4 vCPU-minutes."]}}